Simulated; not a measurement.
{"series": "Pt at the Σ5 (210)[001] symmetric tilt boundary of fcc metals", "what_changes": "the host", "about": "These values are gathered from the members' own records, and the series may have further members that aren't given here. A pair of members is compared in the methods that have both. The methods disagree on it if two put it in opposite orders, each by more than any stated margin, and it's otherwise too close to tell if one is within that margin. Signs are counted likewise. A percentage is null where the mean size is within the margin. Agreement between methods doesn't show that they're right.", "quantities": [{"quantity": "segregation energy, in eV: the guest's lowest form at the boundary less its lowest in the bulk, so negative where it's bound", "methods_and_checks": ["r²SCAN relaxations, from a learned potential's search, with the other methods as single points on those structures, scaled to their own lattices. They're at 0 K, with one guest in a small periodic cell. In our tests on 14 cases in metals, twice the area moved the lowest segregation energy by 0.04 eV on average (6% of the mean size, and at most 0.20 eV), and the change in the work of separation by 0.05 eV on average (5% of the mean size, and at most 0.39 eV). Harder searches on other potentials found a form over 0.05 eV lower, in the bulk or at the boundary, in none of 40 random cases, and on the faces in 1 of 40. This sort missed its lab check, of segregation energies in metals. Differences between guests' enthalpies in one metal were off by 0.43 eV, or 139% of their measured size. The median of three of our higher-energy boundaries stood for a polycrystal. Ours is the lowest site's energy at 0 K, while a measurement is made hot, and averages over many sites."], "members": [{"member": "Cu", "r²SCAN": -0.35, "PBEsol": -0.33, "RPBE": -0.21}, {"member": "Rh", "r²SCAN": -0.29, "PBEsol": -0.28, "RPBE": -0.25}, {"member": "Ir", "r²SCAN": -0.5, "PBEsol": -0.47, "RPBE": -0.48}], "agreement": {"margin": 0.05, "all methods": {"on_each_member's_sign": {"agree": 3, "disagree": 0}, "on_each_pair's_order": {"agree": 2, "disagree": 0, "too_close_to_tell": 1}}, "PBEsol against r²SCAN": {"on_each_member's_sign": {"agree": 3, "disagree": 0}, "on_each_pair's_order": {"agree": 2, "disagree": 0, "too_close_to_tell": 1}, "mean_difference": 0.02, "mean_absolute_difference_as_percent_of_the_mean_size": 5.3, "mean_absolute_difference_in_changes_between_members_as_percent_of_their_mean_size": 9.5}, "RPBE against r²SCAN": {"on_each_member's_sign": {"agree": 3, "disagree": 0}, "on_each_pair's_order": {"agree": 2, "disagree": 0, "too_close_to_tell": 1}, "mean_difference": 0.0667, "mean_absolute_difference_as_percent_of_the_mean_size": 17.5, "mean_absolute_difference_in_changes_between_members_as_percent_of_their_mean_size": 57.1}}}, {"quantity": "change in the ideal work of separation, in eV for each guest, when the boundary is parted into two free faces, with the guest in its lowest form on or just under either face", "methods_and_checks": ["r²SCAN relaxations, from a learned potential's search, with the other methods as single points on those structures, scaled to their own lattices. They're at 0 K, with one guest in a small periodic cell. In our tests on 14 cases in metals, twice the area moved the lowest segregation energy by 0.04 eV on average (6% of the mean size, and at most 0.20 eV), and the change in the work of separation by 0.05 eV on average (5% of the mean size, and at most 0.39 eV). Harder searches on other potentials found a form over 0.05 eV lower, in the bulk or at the boundary, in none of 40 random cases, and on the faces in 1 of 40. This sort passed its lab check, of the sign of a guest's effect on cohesion in metals. Most of those measurements are loose, and the size of the change is unchecked."], "members": [{"member": "Cu", "r²SCAN": 0.23, "PBEsol": 0.23, "RPBE": 0.15}, {"member": "Rh", "note": "In r²SCAN, on the faces, the cell without the guest is magnetic, which may be an artefact.", "r²SCAN": -0.1, "PBEsol": -0.12, "RPBE": -0.18}, {"member": "Ir", "note": "So its faces are metastable, and the value of a guest that disturbs them is unsure by up to about 0.5 eV.", "r²SCAN": -0.5, "PBEsol": -0.53, "RPBE": -0.5}], "agreement": {"margin": 0.05, "all methods": {"on_each_member's_sign": {"agree": 3, "disagree": 0}, "on_each_pair's_order": {"agree": 3, "disagree": 0}}, "PBEsol against r²SCAN": {"on_each_member's_sign": {"agree": 3, "disagree": 0}, "on_each_pair's_order": {"agree": 3, "disagree": 0}, "mean_difference": -0.0167, "mean_absolute_difference_as_percent_of_the_mean_size": 6.0, "mean_absolute_difference_in_changes_between_members_as_percent_of_their_mean_size": 4.1}, "RPBE against r²SCAN": {"on_each_member's_sign": {"agree": 3, "disagree": 0}, "on_each_pair's_order": {"agree": 3, "disagree": 0}, "mean_difference": -0.0533, "mean_absolute_difference_as_percent_of_the_mean_size": 19.3, "mean_absolute_difference_in_changes_between_members_as_percent_of_their_mean_size": 11.0}}}]}